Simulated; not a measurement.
{"series": "Core-level shifts of the host's atoms around a guest on a site of Si next to an interstitial F in α-quartz SiO₂", "what_changes": "the guest and the charge, and with them at times the shape or the kind of site", "about": "These values are gathered from the members' own records, and the series may have further members that aren't given here. A pair of members is compared in the methods that have both. The methods disagree on it if two put it in opposite orders, each by more than any stated margin, and it's otherwise too close to tell if one is within that margin. Signs are counted likewise. A percentage is null where the mean size is within the margin. Agreement between methods doesn't show that they're right.", "quantities": [{"quantity": "the O 1s shift of any O that is bonded to H, or else of the defect's own O, or else of the one whose bonds it changes most, or if our count of bonds finds none, of the one within 5.5 Å that has the largest initial-state shift, against its own site in the perfect crystal (or, if it's on none, the mean of the sites), in eV", "methods_and_checks": ["Each is a ΔSCF shift in VASP, with a whole core hole, on r²SCAN's structure in a cell of 144 sites, and is positive for a higher binding energy. A small v is a vacancy. This method missed its lab check: r²SCAN's shifts of hosts' atoms were a mean 56% off those measured for the same bonds at surfaces, at interfaces and in films, mostly too large at charged defects and too small at neutral ones, and its shifts of guests were 89% off. That of Si–H in silicon had the wrong sign, and no metal's line was checked."], "members": [{"member": "As_Si–F_i(0)", "note": "The O is on or near a site of its own, 1.7 Å from the nearest part of the defect, and has 1 Si at 1.65 Å and 1 As at 1.73 Å. Another O's initial-state shift in r²SCAN is the other way, -0.36 eV against this one's +0.66.", "r²SCAN": 0.14, "HSE06": 0.19, "PBEsol": 0.1}, {"member": "Ge_Si–F_i(-1)", "note": "The O is on or near a site of its own, 1.8 Å from the nearest part of the defect, and has 1 Si at 1.62 Å and 1 Ge at 1.79 Å.", "r²SCAN": -1.91, "HSE06": -1.89, "PBEsol": -1.86}, {"member": "Hf_Si–F_i(-1)", "note": "The O is on or near a site of its own, 2.0 Å from the nearest part of the defect, and has 1 Si at 1.58 Å and 1 Hf at 1.97 Å.", "r²SCAN": -2.54, "HSE06": -2.53, "PBEsol": -2.46}, {"member": "Sn_Si–F_i(-1)", "note": "The O is on or near a site of its own, 2.0 Å from the nearest part of the defect, and has 1 Si at 1.59 Å and 1 Sn at 1.96 Å.", "r²SCAN": -2.23, "HSE06": -2.21, "PBEsol": -2.18}, {"member": "Zr_Si–F_i(-1)", "note": "The O is on or near a site of its own, 2.0 Å from the nearest part of the defect, and has 1 Si at 1.58 Å and 1 Zr at 1.99 Å.", "r²SCAN": -2.63, "HSE06": -2.61, "PBEsol": -2.55}], "agreement": {"margin": 0.1, "all methods": {"on_each_member's_sign": {"agree": 4, "disagree": 0, "too_close_to_tell": 1}, "on_each_pair's_order": {"agree": 9, "disagree": 0, "too_close_to_tell": 1}}, "HSE06 against r²SCAN": {"on_each_member's_sign": {"agree": 5, "disagree": 0}, "on_each_pair's_order": {"agree": 9, "disagree": 0, "too_close_to_tell": 1}, "mean_difference": 0.024, "mean_absolute_difference_as_percent_of_the_mean_size": 1.3, "mean_absolute_difference_in_changes_between_members_as_percent_of_their_mean_size": 1.3}, "PBEsol against r²SCAN": {"on_each_member's_sign": {"agree": 4, "disagree": 0, "too_close_to_tell": 1}, "on_each_pair's_order": {"agree": 9, "disagree": 0, "too_close_to_tell": 1}, "mean_difference": 0.044, "mean_absolute_difference_as_percent_of_the_mean_size": 3.2, "mean_absolute_difference_in_changes_between_members_as_percent_of_their_mean_size": 4.4}}}]}